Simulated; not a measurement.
{"property": "nucleation of a metal on a surface: a small cluster, flat against heaped", "metal": "Re", "atoms": 3, "substrate": "Si(111), with one CH₃ on each top Si atom", "series": ["Re clusters on Si(111), with one CH₃ on each top Si atom, by the number of atoms", "Clusters of 3 atoms on Si(111), with one CH₃ on each top Si atom, by the metal", "Clusters of 3 Re atoms, by the substrate"], "slab": "The slab was cut from the bulk crystal, with 3 bilayers and an H-capped back. The lowest bilayer and its H are held. Its cell has 99 atoms. A cluster on top may be only metastable, and bindings can't be compared between metals here.", "method": "Plane-wave PAW DFT, with a dipole correction, a 2×2 k-mesh and 0.03 eV of Gaussian smearing, from which the energies are extrapolated to none. r²SCAN+rVV10 (cutoff 510 eV) chose the structures. PBEsol (510 eV) and rev-vdW-DF2 (510 eV) relaxed those again wherever they give a value, with no wider search. All are on r²SCAN+rVV10's lattice. In the DFT code each final energy had a search for lower electronic states with collinear spins, which doesn't try every magnetic order. There is no spin–orbit, zero-point or thermal term, and no vibrations were calculated. The free atom is in each method's lowest state, which needn't be the real atom's.", "search": "The learned potentials PET-MAD-S v1.6.0 and PET-OMat-S v1.0.0 (with D3) and a third one relaxed 370 random, grown and altered starts, and any that split or came within 4.3 Å of its periodic image was dropped. r²SCAN+rVV10 at 450 eV on a 1×1 k-mesh shifted off Γ began to relax 18 of their low structures, and went on with 12, of which 6 had the full settings. A potential also chose some of the relaxations' steps, but every structure here ends on DFT's own forces (at most 0.06 eV/Å, or 0.08 in the other relaxed methods).", "definitions": "A cluster is heaped if an atom sits on top of others, or stands over 1.2 Å above one and clearly further from the slab, so an upright one counts. Any other is called flat, and can be tilted, puckered or even three-dimensional. Either may be a saddle. One under which a bond of the slab has parted counts apart, as reacted. Reactions, alloying and defects weren't searched for. But for their difference, the energies are of the lower of flat and heaped, and a positive binding is a gain.", "known_errors": "This method missed our own marks against measurements. In r²SCAN+rVV10, dimers' binding on metals had a median error of 47% (0.09 eV; always guessing the measured median gives 34%), too strong in 6 of 14, with the right sign in 10 of 11 changes over 0.1 eV. Lone atoms' binding, nearly all on metals, had a median error of 26% (0.53 eV; always guessing the measured median gives 15%), too strong in 21 of 26, with the right sign in 48 of 62 changes over 0.1 eV. Whether the flat cluster of six is the lower gave the observed wetting in 50 of 59 pairs, and wrongly said 'wets' in 9 and 'does not wet' in 0, while guessing that metals alone are wetted gets 50. No nitride, silica or passivated face was among these. A search of twice the effort from another seed, on 25 random pairs of this sort, ended over 0.1 eV lower for 8 of 129 structures and as much higher for 1 (by at most 1.2 eV, or 11% of that one's binding against free atoms). It found 6 forms that the first hadn't, and missed 3. With a denser mesh (and a metal one layer thicker) or a wider sheet, the binding per atom of 12 clusters of four against free atoms moved by at most 0.09 eV (2%). Heaped less flat moved by at most 0.11 eV (10% of its mean size), but for one case whose new search missed the lowest heap, by 2.0 eV.", "doubts": ["Some of these results are doubtful; see the notes after them."], "energies_eV": {"binding per atom, against lone adatoms": {"PBEsol": 3.31}, "binding of the last atom, against a lone adatom": {"PBEsol": 5.09}, "energy per atom over the bulk metal": {"PBEsol": 5.41}, "binding per atom, against free atoms": {"PBEsol": 3.38}}, "agreement_on_the_sign": {"binding per atom, against lone adatoms": "all 3 methods agree"}, "changes_of_form": ["In PBEsol the flat cluster became heaped.", "Of the flat structures that r²SCAN+rVV10 followed, 7 became heaped. So the one that is given may be barely stable, or a saddle."], "reacted_over_the_lowest_intact_in_r²SCAN+rVV10_eV": -1.85, "structures_in_r²SCAN+rVV10": {"surface_cell_ang": [[11.53, 0.0], [-5.77, 9.99]], "flat": {"shape": "planar", "raised_atoms": 0, "distances_between_neighbours_ang": [2.15, 2.31, 2.32], "each_atom's_nearest_in_the_slab_ang": ["H 3.31", "H 3.19, H 3.26, H 3.46, H 3.57", "H 3.23"], "heights_over_the_clean_slab's_highest_atom_but_H_ang": [3.54, 3.31, 3.57], "largest_move_of_a_slab_atom_but_H_ang": 0.05, "bader_charge_e": 0.06, "atoms'_Hirshfeld_moments_muB": [1.0, 0.1, 0.1], "moment_of_the_cell_muB": 1.0, "highest_filled_and_lowest_empty_level_on_the_mesh_from_the_vacuum_eV": [-4.11, -3.76], "binding_within_the_cluster_lifted_off_and_frozen_eV": 6.75, "binding_of_that_frozen_cluster_to_the_slab_eV": 0.44, "distance_to_its_periodic_image_ang": 9.2, "atoms_from_its_middle_ang": ["Re -0.28 -1.34 0.07", "Re -0.91 0.87 -0.17", "Re 1.19 0.47 0.10"], "nearest_slab_atoms_ang": ["H -0.85 2.17 -3.08", "H 0.88 0.60 -3.11", "H -0.51 -0.46 -3.12", "H 1.11 -1.14 -3.12", "H -1.03 -2.71 -3.07", "H -2.95 0.62 -3.08"]}, "heaped": {"shape": "planar", "raised_atoms": 2, "distances_between_neighbours_ang": [2.13, 2.34, 2.35], "each_atom's_nearest_in_the_slab_ang": ["H 3.99", "H 3.96", "H 2.05, C 2.28, H 2.29, H 2.31"], "heights_over_the_clean_slab's_highest_atom_but_H_ang": [4.16, 4.07, 2.15], "largest_move_of_a_slab_atom_but_H_ang": 0.11, "bader_charge_e": 0.02, "atoms'_Hirshfeld_moments_muB": [0.1, 0.1, 0.8], "moment_of_the_cell_muB": 1.0, "highest_filled_and_lowest_empty_level_on_the_mesh_from_the_vacuum_eV": [-4.34, -3.64], "binding_within_the_cluster_lifted_off_and_frozen_eV": 6.73, "binding_of_that_frozen_cluster_to_the_slab_eV": 0.94, "distance_to_its_periodic_image_ang": 9.6, "atoms_from_its_middle_ang": ["Re -0.05 -1.07 0.70", "Re -0.42 1.03 0.61", "Re 0.47 0.04 -1.31"], "nearest_slab_atoms_ang": ["H -0.19 -0.09 -3.25", "C 0.89 0.06 -3.55", "H 1.28 1.04 -3.20", "H 1.52 -0.78 -3.20", "H -0.73 -2.36 -3.01", "H -0.49 2.60 -3.02"]}, "reacted": {"shape": "planar", "distances_between_neighbours_ang": [2.22, 2.23, 3.0], "each_atom's_nearest_in_the_slab_ang": ["H 2.00, H 2.22, C 2.47", "H 1.65, H 1.84, C 2.10, C 2.11", "H 1.87"], "heights_over_the_clean_slab's_highest_atom_but_H_ang": [1.79, 0.9, 3.34], "slab_bonds_parted": {"C–H": 2}, "largest_move_of_a_slab_atom_but_H_ang": 0.4, "bader_charge_e": 1.23, "atoms'_Hirshfeld_moments_muB": [-0.1, 0.3, 2.8], "moment_of_the_cell_muB": 3.0, "highest_filled_and_lowest_empty_level_on_the_mesh_from_the_vacuum_eV": [-4.27, -3.54], "distance_to_its_periodic_image_ang": 9.8, "atoms_from_its_middle_ang": ["Re -0.35 1.01 -0.22", "Re -0.53 -1.03 -1.11", "Re 0.88 0.01 1.33"], "nearest_slab_atoms_ang": ["H -1.42 -1.79 0.05", "H 0.47 -1.53 0.36", "H 0.34 2.11 -1.75", "C 1.32 -1.49 -1.99", "C -2.45 -1.25 -1.96", "H -1.54 2.06 -1.78", "C -0.62 2.56 -2.13", "H -0.89 -3.57 -1.56", "H 1.48 -2.56 -1.90", "H -3.09 -0.46 -1.55", "H 2.16 -0.97 -1.52", "H -2.93 -2.21 -1.73", "H -0.66 3.61 -1.85", "H 2.52 1.48 -1.63", "Si 1.33 -1.12 -3.87", "Si -2.46 -1.09 -3.86"]}}, "lone_adatom": {"binding_against_the_free_atom_eV": {"PBEsol": 0.08}, "in_r²SCAN+rVV10": {"each_atom's_nearest_in_the_slab_ang": ["H 3.28"], "heights_over_the_clean_slab's_highest_atom_but_H_ang": [3.29], "largest_move_of_a_slab_atom_but_H_ang": 0.01, "bader_charge_e": 0.03, "atoms'_Hirshfeld_moments_muB": [5.0], "moment_of_the_cell_muB": 5.0, "highest_filled_and_lowest_empty_level_on_the_mesh_from_the_vacuum_eV": [-4.12, -2.88]}}, "free_atom's_unpaired_electrons": {"r²SCAN+rVV10": 5.0, "PBEsol": 5.0, "HSE06+D3(BJ)": 5.0}, "bulk_metal_cohesive_energy_eV": {"r²SCAN+rVV10": 7.96, "PBEsol": 8.79}, "clean_slab_in_r²SCAN+rVV10": {"band_edges_from_the_vacuum_on_a_3x3_mesh_through_Gamma_eV": [-3.96, -2.72]}, "other_runs": "Those of the lone adatom, the clean slab and the other references are in this pair's record of two atoms, and each smaller cluster's in its own.", "notes_on_the_results": {"doubts": ["With 1, 2 and 3 Re a reacted structure lies lower in r²SCAN+rVV10, so the intact ones that the energies use are only metastable."]}, "run_times": ["relaxations with a learned potential, and not DFT, 4 runs (102 atoms): 1 to 18 s each on one shared H100.", "search for a cluster's structures on the learned potential PET-MAD-S v1.6.0 (102 atoms): 635 s on 8 vCPUs (AMD EPYC).", "search for a cluster's structures on the learned potential PET-OMat-S v1.0.0 (102 atoms): 931 s on 8 vCPUs (AMD EPYC).", "r²SCAN+rVV10 points of a first look at a cluster, in the DFT code, 7 runs (102 atoms): 17 to 41 s each on one H100.", "r²SCAN+rVV10 points of a first look at a cluster (first steps chosen on PET-MAD-S v1.6.0, corrected to them), in the DFT code, 2 runs (102 atoms): 26 to 28 s each on one H100.", "r²SCAN+rVV10 points of a first look at a cluster (first steps chosen on PET-OMat-S v1.0.0, corrected to them), in the DFT code, 9 runs (102 atoms): 24 to 32 s each on one H100.", "r²SCAN+rVV10 points that relax a cluster (first steps chosen on PET-OMat-S v1.0.0, corrected to them), in the DFT code, 5 runs (102 atoms): 41 to 68 s each on one H100.", "r²SCAN+rVV10 points that relax a cluster, in the DFT code, 6 runs (102 atoms): 9 to 17 s each on one H100.", "r²SCAN+rVV10 points that relax a cluster, with the search for lower states, in the DFT code, 7 runs (102 atoms): 38 to 86 s each on one H100.", "r²SCAN+rVV10 points that relax a cluster, with the search for lower states (first steps chosen on PET-OMat-S v1.0.0, corrected to them), in the DFT code (102 atoms): 39 s on one H100.", "r²SCAN+rVV10 points that relax a cluster (first steps chosen on PET-MAD-S v1.6.0, corrected to them), in the DFT code (102 atoms): 47 s on one H100.", "PBEsol points that relax a cluster, with the search for lower states, in the DFT code, 3 runs (102 atoms): 17 to 59 s each on one H100.", "rev-vdW-DF2 points that relax a cluster, with the search for lower states, in the DFT code, 2 runs (102 atoms): 20 to 25 s each on one H100.", "r²SCAN+rVV10 single points of a cluster lifted off its slab, with the search for lower states, in the DFT code, 2 runs (3 atoms): 14 to 15 s each on one H100."]}